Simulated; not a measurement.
{"material": "R-3m Cs₂O(0001) on Pm-3m LaAlO₃(110)", "family": "junctions of semiconductors and insulators", "design": {"substrate": "LaAlO3 Pm-3m", "film": "Cs2O", "fit": 1}, "method": "One abrupt interface between two stoichiometric slabs in vacuum, at 0 K, with the film strained to the substrate. Indices are on the axes of each space group's standard setting. Each crystal was relaxed beforehand in r²SCAN+rVV10 in VASP. The learned potential PET-MAD ranked its faces and endings, and with D3 chose the arrangement, and but for magnetic metals and some other magnets set the film's thinning and inner displacements and each slab's far face, which DFT holds as they are. r²SCAN+rVV10 in our DFT code (PAW, 480 eV, dipole correction) relaxed up to 6 Å on each side of the interface, and the same atoms of each slab alone, for up to three pairs of endings. The values are those of the pair with the highest work of separation less the cost of its two cuts, which is the potential's less what the bare slabs gain in DFT. Band edges are those of the unstrained bulk crystals in HSE06, plus any spin–orbit shift from r²SCAN in VASP, lined up by the atoms' potentials in each slab's middle, and followed to the interface along any field there.", "check_against_measurements": {"summary": "The valence offsets were compared with published measurements on 103 pairs, whatever face was measured, and the conduction offsets on 40, many of them derived from measured gaps. They were 0.91 and 0.93 eV off (root mean square). Half of the valence offsets were within 0.38 eV, but 19 missed by over 1 eV, and the worst by 3.9 eV. Sorted afterwards, those with a face that is said to be made neutral by a partly filled plane, or with a warning of a field, did no better than predicting no change, and those with a gap of over 6 eV were about 1.2 eV off. The work and the dipole are unchecked. About a fifth of the library was added after this comparison: most of its magnets, ordered alloys and semimetals, every crystal of over 24 atoms, and those with Pr, Nd or a noble gas.", "properties": {"valence offset": {"bar": "missed, with a mean error in a change of 0.92 eV, against a bar of 0.35 and 1.76 for predicting no change", "least_change_taken_as_resolved": "0.95 eV"}, "conduction offset": {"bar": "missed, with a mean error in a change of 0.70 eV, against a bar of 0.35 and 1.42 for predicting no change", "least_change_taken_as_resolved": "0.95 eV"}}}, "known_limit": "Our DFT code often warns that a k-mesh, which is shifted off Γ, lacks the crystal's symmetry. For 107 bulk crystals with that warning, the HSE06 gaps were within 0.1 eV of VASP's. Its effect on the slabs is untested.", "warnings": ["Nothing tests how far the two crystals would react in time, or whether this interface could be grown. Other faces, endings or oxygen contents can give very different values."], "caution": "Some of these results are doubtful; see the notes after them.", "substrate": {"formula": "LaAlO3", "space_group": "Pm-3m", "lattice_lengths_A": [3.775, 3.775, 3.775], "face": "(110)", "cells_in_the_ending": 1, "outer_planes_before_relaxing": "O, LaAlO at 1.3 Å, O₂ at 2.7 Å (the cut goes through a plane of O₂, and leaves it partly filled, with O)", "on_the_relaxed_bare_face": "each element's outermost atom lies at a depth of 0.0 Å for O, 0.9 Å for La and 1.1 Å for Al", "hse06_gap_eV": 4.87, "r2scan_rvv10_gap_without_spin_orbit_coupling_eV": 4.0, "spin_orbit_coupling_included": true, "bare_ionisation_energy_eV": 7.39, "bare_electron_affinity_eV": 2.53}, "film": {"formula": "Cs2O", "space_group": "R-3m", "lattice_lengths_A": [4.155, 4.155, 19.272], "face": "(0001)", "cells_in_the_ending": 1, "outer_planes_before_relaxing": "Cs, O at 1.5 Å", "on_the_relaxed_bare_face": "each element's outermost atom lies at a depth of 0.0 Å for Cs and 1.4 Å for O", "note": "The lattice lengths are the unstrained crystal's, and the bare levels the strained film's.", "hse06_gap_eV": 2.27, "r2scan_rvv10_gap_without_spin_orbit_coupling_eV": 1.58, "spin_orbit_coupling_included": true, "bare_ionisation_energy_eV": 2.23, "bare_electron_affinity_eV": -0.04}, "fit": "5 cells of Cs₂O(0001) on 4 of LaAlO₃(110), with [10-10] along [001], in 80.6 Å² and 185 atoms; the film is strained by +4.9% and +2.8% in the plane and −4.7% along its normal", "values": {"valence_offset_eV": 4.06, "conduction_offset_eV": 1.46, "work_of_separation_J_per_m2": 0.32, "shortest_distance_across_A": 3.3, "interface_dipole_eV": -1.1, "alignment": "staggered (type II), with the lower conduction edge in LaAlO₃ and the higher valence edge in Cs₂O"}, "standard_errors": {}, "definitions": {"valence_offset_eV": "The film's valence edge less the substrate's.", "conduction_offset_eV": "The film's conduction edge less the substrate's.", "work_of_separation_J_per_m2": "The energy to part the interface into two relaxed slabs, with the film still strained.", "shortest_distance_across_A": "The shortest distance between an atom of the substrate and one of the film.", "interface_dipole_eV": "How far joining raises the film's levels against the substrate's, from where a common vacuum level puts them."}, "search": ["the learned potential PET-MAD, with D3's dispersion, relaxed 32 placings, and has a work of separation of 0.54 J/m² for this one", "LaAlO₃ ends, before relaxing and in one cell of its face, in O, LaAlO at 1.3 Å, O₂ at 2.7 Å (the cut goes through a plane of O₂, and leaves it partly filled, with O)", "Cs₂O ends, before relaxing and in one cell of its face, in Cs, O at 1.5 Å"], "other_endings": [], "bonding": "shortest distance across 3.30 Å (Cs–O, the film's atom first); contacts within 1.17 times their covalent radii and 0.7 Å of both atoms' shortest: Cs–O 6.2 per nm² at 3.30–3.54 Å, Cs–La 5.0 per nm² at 3.77–4.08 Å, Cs–Al 1.2 per nm² at 4.19 Å", "structure": {"cell_A": [[-7.55, 0.0, 0.0], [-3.775, -10.677, 0.0], [0.0, 0.0, 50.4]], "symbols": "O La Al O O O La Al O O O La Al O O O La Al O O O La Al O O O La Al O O O La Al O O O La Al O O O La Al O O O La Al O O O La Al O O O La Al O O O La Al O O O La Al O O O La Al O O O La Al O O O La Al O O O La Al O O O La Al O O O La Al O O O La Al O O O La Al O O O La Al O O O La Al O O O La Al O O O La Al O O O La Al O O O La Al O O Cs O Cs Cs O Cs Cs O Cs Cs O Cs Cs O Cs Cs O Cs Cs O Cs Cs O Cs Cs O Cs Cs O Cs Cs O Cs Cs O Cs Cs O Cs Cs O Cs Cs O Cs", "substrate_atoms": 140, "positions_from_the_learned_potential_A": [[-5.66, -1.01, 7.34], [-7.55, -0.06, 8.31], [-5.66, -2.51, 8.41], [-7.55, -2.81, 8.24], [-5.66, -4.06, 9.55], [-5.66, -1.44, 9.87], [-7.55, -2.69, 11.05], [-9.44, -10.67, 11.02], [-3.77, -10.66, 11.03], [-5.66, -1.27, 12.43], [-5.66, -3.96, 12.32], [-7.55, -5.34, 13.7], [-5.66, -2.67, 13.7], [-7.55, -2.67, 13.7], [-5.66, -4.0, 15.04], [-5.66, -1.33, 15.04], [-7.55, -2.67, 16.37], [-5.66, -5.34, 16.37], [-7.55, -5.34, 16.37], [-5.66, -1.33, 17.7], [-5.66, -4.0, 17.7], [-7.55, -5.34, 19.04], [-5.66, -2.67, 19.04], [-7.55, -2.67, 19.04], [-5.66, -3.96, 20.45], [-5.66, -1.29, 20.35], [-7.55, -2.69, 21.67], [-5.66, -5.34, 21.73], [-7.55, -5.32, 21.76], [-5.66, -1.43, 22.92], [-5.66, -4.07, 23.23], [-7.55, -5.41, 24.41], [-5.66, -2.53, 24.35], [-7.55, -2.82, 24.53], [-5.66, -1.06, 25.46], [-1.89, -1.01, 7.34], [-3.77, -0.06, 8.31], [-1.89, -2.51, 8.41], [-3.77, -2.81, 8.24], [-1.89, -4.06, 9.55], [-1.89, -1.44, 9.87], [-3.78, -2.69, 11.05], [-5.66, -10.67, 11.02], [-7.55, -10.66, 11.03], [-1.89, -1.27, 12.43], [-1.89, -3.96, 12.32], [-3.77, -5.34, 13.7], [-1.89, -2.67, 13.7], [-3.77, -2.67, 13.7], [-1.89, -4.0, 15.04], [-1.89, -1.33, 15.04], [-3.77, -2.67, 16.37], [-1.89, -5.34, 16.37], [-3.77, -5.34, 16.37], [-1.89, -1.33, 17.7], [-1.89, -4.0, 17.7], [-3.77, -5.34, 19.04], [-1.89, -2.67, 19.04], [-3.77, -2.67, 19.04], [-1.89, -3.96, 20.45], [-1.89, -1.29, 20.35], [-3.78, -2.68, 21.66], [-9.43, -5.34, 21.73], [-3.77, -5.33, 21.76], [-1.89, -1.43, 22.91], [-1.89, -4.07, 23.23], [-3.77, -5.41, 24.39], [-1.89, -2.53, 24.34], [-3.77, -2.82, 24.55], [-1.88, -1.05, 25.46], [-5.66, -6.35, 7.34], [-7.55, -5.4, 8.31], [-5.66, -7.85, 8.41], [-7.55, -8.15, 8.24], [-5.66, -9.4, 9.55], [-5.66, -6.78, 9.87], [-7.55, -8.03, 11.05], [-5.66, -5.33, 11.02], [-7.55, -5.32, 11.03], [-5.66, -6.61, 12.43], [-5.66, -9.3, 12.32], [-3.77, 0.0, 13.7], [-5.66, -8.01, 13.7], [-7.55, -8.01, 13.7], [-5.66, -9.34, 15.04], [-5.66, -6.67, 15.04], [-7.55, -8.01, 16.37], [-1.89, 0.0, 16.37], [-3.77, 0.0, 16.37], [-5.66, -6.67, 17.7], [-5.66, -9.34, 17.7], [-3.77, 0.0, 19.04], [-5.66, -8.01, 19.04], [-7.55, -8.01, 19.04], [-5.66, -9.3, 20.45], [-5.66, -6.63, 20.35], [-7.55, -8.02, 21.66], [-5.66, -10.67, 21.72], [-7.55, -10.66, 21.76], [-5.67, -6.77, 22.92], [-5.66, -9.41, 23.23], [-3.77, -0.07, 24.39], [-5.66, -7.86, 24.35], [-7.55, -8.17, 24.56], [-5.67, -6.39, 25.47], [-9.44, -6.35, 7.34], [-3.77, -5.4, 8.31], [-9.44, -7.85, 8.41], [-3.77, -8.15, 8.24], [-9.44, -9.4, 9.55], [-9.44, -6.78, 9.87], [-3.78, -8.03, 11.05], [-1.89, -5.33, 11.02], [-3.77, -5.32, 11.03], [-9.44, -6.61, 12.43], [-9.44, -9.3, 12.32], [0.0, 0.0, 13.7], [-9.44, -8.01, 13.7], [-3.77, -8.01, 13.7], [-9.44, -9.34, 15.04], [-9.44, -6.67, 15.04], [-3.77, -8.01, 16.37], [-5.66, 0.0, 16.37], [0.0, 0.0, 16.37], [-9.44, -6.67, 17.7], [-9.44, -9.34, 17.7], [0.0, 0.0, 19.04], [-9.44, -8.01, 19.04], [-3.77, -8.01, 19.04], [-9.44, -9.3, 20.45], [-9.43, -6.63, 20.35], [-3.78, -8.02, 21.67], [-9.44, -10.68, 21.72], [-3.77, -10.66, 21.76], [-9.43, -6.77, 22.92], [-9.43, -9.41, 23.23], [-7.55, -0.08, 24.39], [-9.44, -7.87, 24.35], [-3.77, -8.16, 24.54], [-9.43, -6.39, 25.46], [-5.02, -7.96, 43.06], [-3.77, -5.81, 41.56], [-10.05, -7.96, 40.16], [-3.79, -5.82, 36.97], [-10.07, -7.96, 35.52], [-8.82, -5.83, 34.07], [-10.07, -7.98, 31.07], [-8.85, -5.79, 29.81], [-3.88, -5.96, 28.2], [-8.79, -10.09, 43.06], [-7.55, -7.95, 41.56], [-6.28, -10.09, 40.16], [-7.56, -7.96, 36.97], [-6.3, -10.09, 35.52], [-5.04, -7.96, 34.07], [-6.4, -10.09, 31.01], [-5.05, -7.98, 29.84], [-7.63, -7.84, 28.11], [-5.02, -3.68, 43.06], [-3.77, -1.54, 41.56], [-2.5, -3.69, 40.16], [-3.79, -1.55, 36.97], [-2.52, -3.69, 35.52], [-1.27, -1.56, 34.07], [-2.62, -3.7, 31.02], [-1.22, -1.56, 29.88], [-3.87, -1.62, 28.11], [-1.24, -1.55, 43.06], [-3.77, -10.08, 41.56], [-6.28, -1.55, 40.16], [-3.79, -10.1, 36.97], [-6.3, -1.55, 35.52], [-8.82, -10.1, 34.07], [-6.27, -1.55, 31.05], [-8.9, -10.08, 29.61], [-3.86, -10.11, 28.22], [-8.79, -5.82, 43.06], [-7.55, -3.68, 41.56], [-6.28, -5.82, 40.16], [-7.56, -3.69, 36.97], [-6.3, -5.82, 35.52], [-5.04, -3.69, 34.07], [-6.34, -5.78, 31.04], [-5.16, -3.72, 29.56], [-7.66, -3.57, 28.15]], "relaxed_positions_A": [[-5.66, -1.01, 7.34], [-7.55, -0.06, 8.31], [-5.66, -2.51, 8.41], [-7.55, -2.81, 8.24], [-5.66, -4.06, 9.55], [-5.66, -1.44, 9.87], [-7.55, -2.69, 11.05], [-9.44, -10.67, 11.02], [-3.77, -10.66, 11.03], [-5.66, -1.27, 12.43], [-5.66, -3.96, 12.32], [-7.55, -5.34, 13.7], [-5.66, -2.67, 13.7], [-7.55, -2.67, 13.7], [-5.66, -4.0, 15.04], [-5.66, -1.33, 15.04], [-7.55, -2.67, 16.37], [-5.66, -5.34, 16.37], [-7.55, -5.34, 16.37], [-5.66, -1.33, 17.7], [-5.66, -4.0, 17.7], [-7.55, -5.34, 19.04], [-5.66, -2.67, 19.04], [-7.55, -2.67, 19.04], [-5.66, -3.95, 20.44], [-5.66, -1.27, 20.31], [-7.55, -2.7, 21.71], [-5.66, -5.34, 21.73], [-7.55, -5.31, 21.73], [-5.66, -1.45, 22.88], [-5.66, -4.07, 23.22], [-7.55, -5.39, 24.47], [-5.66, -2.52, 24.34], [-7.55, -2.8, 24.48], [-5.67, -1.04, 25.42], [-1.89, -1.01, 7.34], [-3.77, -0.06, 8.31], [-1.89, -2.51, 8.41], [-3.77, -2.81, 8.24], [-1.89, -4.06, 9.55], [-1.89, -1.44, 9.87], [-3.78, -2.69, 11.05], [-5.66, -10.67, 11.02], [-7.55, -10.66, 11.03], [-1.89, -1.27, 12.43], [-1.89, -3.96, 12.32], [-3.77, -5.34, 13.7], [-1.89, -2.67, 13.7], [-3.77, -2.67, 13.7], [-1.89, -4.0, 15.04], [-1.89, -1.33, 15.04], [-3.77, -2.67, 16.37], [-1.89, -5.34, 16.37], [-3.77, -5.34, 16.37], [-1.89, -1.33, 17.7], [-1.89, -4.0, 17.7], [-3.77, -5.34, 19.04], [-1.89, -2.67, 19.04], [-3.77, -2.67, 19.04], [-1.89, -3.95, 20.44], [-1.89, -1.27, 20.31], [-3.77, -2.7, 21.7], [-9.44, -5.34, 21.73], [-3.78, -5.32, 21.73], [-1.89, -1.45, 22.88], [-1.89, -4.07, 23.22], [-3.77, -5.39, 24.45], [-1.89, -2.52, 24.34], [-3.78, -2.8, 24.5], [-1.89, -1.05, 25.43], [-5.66, -6.35, 7.34], [-7.55, -5.4, 8.31], [-5.66, -7.85, 8.41], [-7.55, -8.15, 8.24], [-5.66, -9.4, 9.55], [-5.66, -6.78, 9.87], [-7.55, -8.03, 11.05], [-5.66, -5.33, 11.02], [-7.55, -5.32, 11.03], [-5.66, -6.61, 12.43], [-5.66, -9.3, 12.32], [-3.77, 0.0, 13.7], [-5.66, -8.01, 13.7], [-7.55, -8.01, 13.7], [-5.66, -9.34, 15.04], [-5.66, -6.67, 15.04], [-7.55, -8.01, 16.37], [-1.89, 0.0, 16.37], [-3.77, 0.0, 16.37], [-5.66, -6.67, 17.7], [-5.66, -9.34, 17.7], [-3.77, 0.0, 19.04], [-5.66, -8.01, 19.04], [-7.55, -8.01, 19.04], [-5.66, -9.29, 20.44], [-5.66, -6.61, 20.31], [-7.55, -8.03, 21.71], [-5.66, -10.68, 21.73], [-7.55, -10.65, 21.73], [-5.66, -6.79, 22.88], [-5.66, -9.41, 23.22], [-3.77, -0.05, 24.46], [-5.66, -7.86, 24.34], [-7.55, -8.14, 24.49], [-5.67, -6.38, 25.43], [-9.44, -6.35, 7.34], [-3.77, -5.4, 8.31], [-9.44, -7.85, 8.41], [-3.77, -8.15, 8.24], [-9.44, -9.4, 9.55], [-9.44, -6.78, 9.87], [-3.78, -8.03, 11.05], [-1.89, -5.33, 11.02], [-3.77, -5.32, 11.03], [-9.44, -6.61, 12.43], [-9.44, -9.3, 12.32], [0.0, 0.0, 13.7], [-9.44, -8.01, 13.7], [-3.77, -8.01, 13.7], [-9.44, -9.34, 15.04], [-9.44, -6.67, 15.04], [-3.77, -8.01, 16.37], [-5.66, 0.0, 16.37], [0.0, 0.0, 16.37], [-9.44, -6.67, 17.7], [-9.44, -9.34, 17.7], [0.0, 0.0, 19.04], [-9.44, -8.01, 19.04], [-3.77, -8.01, 19.04], [-9.44, -9.29, 20.44], [-9.44, -6.61, 20.31], [-3.78, -8.03, 21.71], [-9.44, -10.68, 21.73], [-3.78, -10.66, 21.73], [-9.44, -6.79, 22.88], [-9.44, -9.41, 23.22], [-7.55, -0.06, 24.46], [-9.44, -7.86, 24.33], [-3.78, -8.14, 24.48], [-9.43, -6.39, 25.43], [-5.01, -7.96, 43.22], [-3.76, -5.81, 41.72], [-10.05, -7.96, 40.32], [-3.78, -5.83, 37.13], [-10.07, -7.96, 35.68], [-8.81, -5.83, 34.23], [-10.07, -8.0, 31.07], [-8.82, -5.81, 29.68], [-3.88, -5.98, 28.2], [-8.79, -10.09, 43.22], [-7.54, -7.95, 41.72], [-6.27, -10.1, 40.32], [-7.56, -7.96, 37.13], [-6.29, -10.1, 35.68], [-5.04, -7.97, 34.23], [-6.39, -10.09, 30.99], [-5.03, -7.99, 29.74], [-7.64, -7.83, 28.12], [-5.01, -3.69, 43.22], [-3.76, -1.54, 41.72], [-2.5, -3.69, 40.32], [-3.78, -1.56, 37.13], [-2.52, -3.69, 35.68], [-1.26, -1.56, 34.23], [-2.59, -3.72, 30.99], [-1.2, -1.57, 29.75], [-3.86, -1.59, 28.13], [-1.24, -1.55, 43.22], [-3.76, -10.08, 41.72], [-6.27, -1.55, 40.32], [-3.78, -10.1, 37.13], [-6.29, -1.55, 35.68], [-8.81, -10.1, 34.23], [-6.27, -1.56, 31.07], [-8.91, -10.08, 29.53], [-3.85, -10.14, 28.18], [-8.79, -5.82, 43.22], [-7.54, -3.68, 41.72], [-6.27, -5.82, 40.32], [-7.56, -3.69, 37.13], [-6.29, -5.83, 35.68], [-5.04, -3.69, 34.23], [-6.35, -5.78, 31.05], [-5.16, -3.69, 29.54], [-7.63, -3.57, 28.11]], "largest_force_eV_per_A": 0.042}, "notes_on_the_results": {"warnings": ["LaAlO₃'s bare levels, and so the dipole, are those of its partly filled plane, and may be far from a real surface's. So may the line-up, where the crystals hardly bond.", "Alone, the slab of Cs₂O has states deep in its gap, as a face that isn't fully reconstructed does. Its bare levels, the dipole and the work may therefore be far from a real surface's, and so may the line-up where the crystals hardly bond."]}, "run_times": ["structure search with the learned potential PET-MAD and D3 (185 atoms): 672 s on 16 vCPUs (AMD EPYC).", "r²SCAN+rVV10 potentials and edges of a bulk crystal in our DFT code, 2 runs (3 to 5 atoms): 3 to 4 s each on 16 vCPUs (AMD EPYC).", "HSE06 band edges of a bulk crystal in our DFT code, 2 runs (3 to 5 atoms): 5 to 13 s each on 16 vCPUs (AMD EPYC, Intel Xeon).", "r²SCAN+rVV10 relaxation of a slab in our DFT code, 3 runs (45 to 185 atoms): 27 to 272 s each on 16 vCPUs (AMD EPYC).", "r²SCAN+rVV10 single point of a slab in our DFT code, 3 runs (45 to 185 atoms): 38 to 226 s each on 16 vCPUs (AMD EPYC, Intel Xeon)."]}